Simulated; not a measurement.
{"material": "P4₁2₁2 TeO₂(110) on F-43m ZnS(111)A", "family": "junctions of semiconductors and insulators", "design": {"substrate": "ZnS", "film": "TeO2", "fit": 1}, "method": "One abrupt interface between two stoichiometric slabs in vacuum, at 0 K, with the film strained to the substrate. The bulk runs that line the slabs up are on that build too, but HSE06's edges are from an earlier one, and keep the places that they have there against the middle of r²SCAN+rVV10's gap. Indices are on the axes of each space group's standard setting. Each crystal was relaxed beforehand in r²SCAN+rVV10 in VASP. The learned potential PET-MAD ranked its faces and endings, and with D3 chose the arrangement, and but for magnetic metals and some other magnets set the film's thinning and inner displacements and each slab's far face, which DFT at first holds as they are. On earlier builds of our DFT code (PAW, 480 eV, dipole correction), r²SCAN+rVV10 first relaxed up to 6 Å on each side of the interface, and the same atoms of each slab alone, for up to three pairs of endings. The reported pair is the one that then had the highest work of separation less the cost of its two cuts, which is the potential's less what the bare slabs gain in DFT. Our DFT code's own optimiser moved every atom of the film, in the joined cell and alone, and the substrate's outer layers in the joined cell. The bare substrate stayed as it was. Band edges are those of the unstrained bulk crystals in HSE06, plus any spin–orbit shift, lined up by the atoms' potentials in each slab's middle, and followed to the interface along any field there. The spin–orbit shifts of ZnS and TeO₂ are from r²SCAN in VASP.", "check_against_measurements": {"summary": "The valence offsets were compared with published measurements on 103 pairs, whatever face was measured, and the conduction offsets on 40, many of them derived from measured gaps. They were 0.91 and 0.93 eV off (root mean square). Half of the valence offsets were within 0.38 eV, but 19 missed by over 1 eV, and the worst by 3.9 eV. Sorted afterwards, those with a face that is said to be made neutral by a partly filled plane, or with a warning of a field, did no better than predicting no change, and those with a gap of over 6 eV were about 1.2 eV off. The work and the dipole are unchecked. About a fifth of the library was added after this comparison: most of its magnets, ordered alloys and semimetals, every crystal of over 24 atoms, and those with Pr, Nd or a noble gas.", "properties": {"valence offset": {"bar": "missed, with a mean error in a change of 0.92 eV, against a bar of 0.35 and 1.76 for predicting no change", "least_change_taken_as_resolved": "0.95 eV"}, "conduction offset": {"bar": "missed, with a mean error in a change of 0.70 eV, against a bar of 0.35 and 1.42 for predicting no change", "least_change_taken_as_resolved": "0.95 eV"}}}, "known_limit": "Our DFT code often warns that a k-mesh, which is shifted off Γ, lacks the crystal's symmetry. For 107 bulk crystals with that warning, the HSE06 gaps were within 0.1 eV of VASP's. Its effect on the slabs is untested.", "warnings": ["Nothing tests how far the two crystals would react in time, or whether this interface could be grown. Other faces, endings or oxygen contents can give very different values."], "caution": "Some of these results are doubtful; see the notes after them.", "substrate": {"formula": "ZnS", "space_group": "F-43m", "lattice_lengths_A": [5.37, 5.37, 5.37], "face": "(111)A", "cells_in_the_ending": 4, "outer_planes_before_relaxing": "S, Zn₄ at 2.3 Å", "on_the_relaxed_bare_face": "each element's outermost atom lies at a depth of 0.0 Å for S and 1.5 Å for Zn", "hse06_gap_eV": 3.4, "r2scan_rvv10_gap_without_spin_orbit_coupling_eV": 2.71, "spin_orbit_coupling_included": true, "bare_ionisation_energy_eV": 6.88, "bare_electron_affinity_eV": 3.48}, "film": {"formula": "TeO2", "space_group": "P4_12_12", "lattice_lengths_A": [4.776, 4.776, 7.6], "face": "(110)", "cells_in_the_ending": 1, "outer_planes_before_relaxing": "Te₂, O₂ at 0.4 Å, O₂ at 1.3 Å, O₂ at 2.0 Å (the cut goes through a plane of Te₄, and leaves it partly filled, with Te₂)", "on_the_relaxed_bare_face": "each element's outermost atom lies at a depth of 0.0 Å for O and 0.6 Å for Te", "note": "The lattice lengths are the unstrained crystal's, and the bare levels the strained film's.", "hse06_gap_eV": 4.12, "r2scan_rvv10_gap_without_spin_orbit_coupling_eV": 3.46, "spin_orbit_coupling_included": true, "bare_ionisation_energy_eV": 6.06, "bare_electron_affinity_eV": 1.94}, "fit": "2 cells of TeO₂(110) on 8 of ZnS(111)A, with [001] along [10-1], in 99.9 Å² and 272 atoms; the film is strained by −0.1% and −2.6% in the plane, and started at −0.2% along its normal", "values": {"valence_offset_eV": -0.11, "conduction_offset_eV": 0.61, "work_of_separation_J_per_m2": 1.01, "shortest_distance_across_A": 1.88, "interface_dipole_eV": -0.93, "alignment": "between types I and II, as the two valence edges are nearly level"}, "standard_errors": {}, "definitions": {"valence_offset_eV": "The film's valence edge less the substrate's.", "conduction_offset_eV": "The film's conduction edge less the substrate's.", "work_of_separation_J_per_m2": "The energy to part the interface into two relaxed slabs, with the film still strained.", "shortest_distance_across_A": "The shortest distance between an atom of the substrate and one of the film.", "interface_dipole_eV": "How far joining raises the film's levels against the substrate's, from where a common vacuum level puts them."}, "search": ["the learned potential PET-MAD, with D3's dispersion, relaxed 64 placings of 4 pairs of endings, and has a work of separation of 0.96 J/m² for this one", "ZnS(111)A is made neutral by a partly filled outer plane, and ends, before relaxing and in 4 cells of its face, in S, Zn₄ at 2.3 Å", "TeO₂ ends, before relaxing and in one cell of its face, in Te₂, O₂ at 0.4 Å, O₂ at 1.3 Å, O₂ at 2.0 Å (the cut goes through a plane of Te₄, and leaves it partly filled, with Te₂)", "TeO₂ is chiral, and the search may have laid it in either hand"], "other_endings": ["ranked 0.11 J/m² behind, while the films were nearly rigid, was the pair with TeO₂ ending in O, Te₂ at 0.5 Å, O at 0.8 Å, O₂ at 1.7 Å (the cut goes through a plane of TeO₂, and leaves it partly filled, with O)", "ranked 0.46 J/m² behind, while the films were nearly rigid, was the pair with ZnS ending in Zn₃, S₄ at 0.8 Å and TeO₂ ending in O, Te₂ at 0.5 Å, O at 0.8 Å, O₂ at 1.7 Å (the cut goes through a plane of TeO₂, and leaves it partly filled, with O)", "only the first pair of endings had its film freed, so the others' values aren't given"], "bonding": "shortest distance across 1.88 Å (O–Zn, the film's atom first); contacts within 1.17 times their covalent radii and 0.7 Å of both atoms' shortest: O–Zn 4.0 per nm² at 1.88–1.90 Å, Te–S 2.0 per nm² at 2.38 Å", "structure": {"cell_A": [[7.595, 0.0, 0.0], [0.0, 13.155, 0.0], [0.0, 0.0, 60.48]], "symbols": "S S S Zn Zn Zn Zn S S S S Zn Zn Zn Zn S S S S Zn Zn Zn Zn S S S S Zn Zn Zn Zn S S S S Zn Zn Zn Zn S S S S Zn Zn Zn Zn S S S S Zn Zn Zn Zn S S S S Zn Zn Zn Zn S S S S Zn Zn Zn Zn S S S S Zn Zn Zn Zn S S S S Zn Zn Zn Zn S S S S Zn Zn Zn Zn S S S S Zn Zn Zn Zn S S S S Zn Zn Zn Zn S S S S Zn Zn Zn Zn S S S S Zn Zn Zn Zn S Te Te O O O O O O O O Te Te Te Te O O O O O O O O Te Te Te Te O O O O O O O O Te Te Te Te O O O O O O O O Te Te Te Te O O O O O O O O Te Te Te Te O O O O O O O O Te Te Te Te O O O O O O O O Te Te Te Te O O O O O O O O Te Te Te Te O O O O O O O O Te Te Te Te O O O O O O O O Te Te Te Te O O O O O O O O Te Te Te Te O O O O O O O O Te Te", "substrate_atoms": 128, "positions_from_the_learned_potential_A": [[7.56, 4.41, 7.2], [1.9, 1.06, 7.19], [3.83, 4.41, 7.2], [1.9, 5.04, 8.13], [3.41, 2.42, 8.13], [5.7, 5.49, 8.07], [0.38, 2.42, 8.13], [1.9, 5.5, 10.39], [3.81, 2.19, 10.39], [5.7, 5.48, 10.41], [7.58, 2.18, 10.39], [0.02, 13.15, 11.17], [5.69, 3.31, 11.17], [3.78, 13.15, 11.17], [1.9, 3.29, 11.18], [0.0, 0.0, 13.5], [5.7, 3.29, 13.5], [3.8, 0.0, 13.5], [1.9, 3.29, 13.5], [1.9, 1.1, 14.27], [0.0, 4.38, 14.27], [5.7, 1.1, 14.27], [3.8, 4.38, 14.27], [1.9, 1.1, 16.6], [0.0, 4.38, 16.6], [5.7, 1.1, 16.6], [3.8, 4.38, 16.6], [3.8, 2.19, 17.38], [1.9, 5.48, 17.38], [0.0, 2.19, 17.38], [5.7, 5.48, 17.38], [3.8, 2.19, 19.7], [1.9, 5.48, 19.7], [0.0, 2.19, 19.7], [5.7, 5.48, 19.7], [5.7, 3.29, 20.48], [0.0, 0.0, 20.48], [1.9, 3.29, 20.48], [3.8, 0.0, 20.48], [5.7, 3.29, 22.8], [0.0, 0.0, 22.8], [1.9, 3.29, 22.8], [3.8, 0.0, 22.8], [0.0, 4.38, 23.58], [1.9, 1.1, 23.58], [3.8, 4.38, 23.58], [5.7, 1.1, 23.58], [0.01, 4.44, 25.9], [1.89, 1.09, 25.93], [3.79, 4.39, 25.9], [5.67, 1.11, 25.89], [1.92, 5.49, 26.72], [3.78, 2.21, 26.72], [5.68, 5.48, 26.67], [7.57, 2.23, 26.57], [1.95, 5.48, 29.08], [3.84, 2.26, 29.06], [5.7, 5.53, 29.01], [7.56, 2.25, 28.86], [7.58, 0.06, 29.28], [5.73, 3.36, 29.87], [0.03, 6.65, 29.29], [1.84, 3.26, 29.86], [1.53, 2.48, 32.01], [3.77, 10.99, 7.2], [5.7, 7.64, 7.19], [0.04, 10.99, 7.2], [5.7, 11.62, 8.13], [7.21, 9.0, 8.13], [1.9, 12.07, 8.07], [4.18, 9.0, 8.13], [5.7, 12.08, 10.39], [0.01, 8.76, 10.39], [1.9, 12.06, 10.41], [3.78, 8.76, 10.39], [3.82, 6.57, 11.17], [1.9, 9.89, 11.17], [7.58, 6.57, 11.17], [5.69, 9.87, 11.18], [3.8, 6.58, 13.5], [1.9, 9.87, 13.5], [7.6, 6.58, 13.5], [5.7, 9.87, 13.5], [5.7, 7.67, 14.27], [3.8, 10.96, 14.27], [1.9, 7.67, 14.27], [0.0, 10.96, 14.27], [5.7, 7.67, 16.6], [3.8, 10.96, 16.6], [1.9, 7.67, 16.6], [0.0, 10.96, 16.6], [0.0, 8.77, 17.38], [5.7, 12.06, 17.38], [3.8, 8.77, 17.38], [1.9, 12.06, 17.38], [0.0, 8.77, 19.7], [5.7, 12.06, 19.7], [3.8, 8.77, 19.7], [1.9, 12.06, 19.7], [1.9, 9.87, 20.48], [3.8, 6.58, 20.48], [5.7, 9.87, 20.48], [0.0, 6.58, 20.48], [1.9, 9.87, 22.8], [3.8, 6.58, 22.8], [5.7, 9.87, 22.8], [0.0, 6.58, 22.8], [3.8, 10.96, 23.58], [5.7, 7.67, 23.58], [0.0, 10.96, 23.58], [1.9, 7.67, 23.58], [3.78, 10.95, 25.91], [5.68, 7.67, 25.9], [0.01, 11.02, 25.91], [1.91, 7.68, 25.93], [5.67, 12.06, 26.66], [7.57, 8.81, 26.57], [1.92, 12.07, 26.75], [3.81, 8.78, 26.73], [5.64, 12.09, 29.01], [7.52, 8.85, 28.86], [1.93, 12.06, 29.15], [3.83, 8.88, 29.06], [3.83, 6.68, 29.81], [1.84, 9.82, 29.85], [3.84, 0.11, 29.87], [5.72, 9.94, 29.88], [1.49, 9.15, 32.05], [2.35, 3.43, 52.72], [0.76, 0.35, 52.74], [0.74, 2.46, 52.44], [1.44, 4.96, 53.29], [2.28, 0.42, 51.64], [6.99, 6.44, 51.57], [5.67, 3.08, 50.83], [2.74, 3.93, 50.92], [3.78, 1.56, 49.77], [4.74, 5.59, 50.16], [4.34, 3.57, 49.68], [2.35, 0.36, 49.5], [6.1, 6.78, 49.61], [0.28, 3.58, 49.41], [7.42, 5.55, 48.99], [0.86, 1.51, 49.36], [1.71, 3.86, 48.18], [6.48, 3.1, 48.2], [5.44, 6.47, 47.59], [2.61, 0.72, 47.44], [3.59, 4.86, 46.6], [4.59, 2.31, 46.6], [4.09, 0.29, 46.32], [2.2, 3.66, 46.15], [5.99, 3.5, 46.15], [0.29, 0.29, 46.01], [7.43, 2.31, 45.78], [0.75, 4.85, 45.78], [1.72, 0.64, 44.82], [6.46, 6.52, 44.82], [5.52, 3.12, 44.12], [2.67, 4.07, 44.12], [3.59, 1.57, 43.23], [4.59, 5.6, 43.23], [4.09, 3.58, 42.95], [2.2, 0.37, 42.78], [5.99, 6.79, 42.78], [0.29, 3.58, 42.64], [7.43, 5.6, 42.41], [0.75, 1.56, 42.41], [1.72, 3.93, 41.45], [6.46, 3.24, 41.45], [5.52, 6.41, 40.75], [2.67, 0.78, 40.75], [3.59, 4.86, 39.86], [4.59, 2.31, 39.86], [4.09, 0.29, 39.58], [2.2, 3.66, 39.41], [5.99, 3.5, 39.41], [0.29, 0.29, 39.28], [7.43, 2.31, 39.04], [0.75, 4.85, 39.04], [1.69, 0.69, 38.07], [6.46, 6.49, 38.08], [5.43, 3.11, 37.38], [2.65, 3.93, 37.36], [3.61, 1.54, 36.11], [4.55, 5.59, 36.51], [4.07, 3.6, 36.13], [2.18, 0.26, 35.96], [6.0, 6.73, 36.02], [0.45, 3.46, 35.92], [7.36, 5.48, 35.67], [0.77, 1.46, 35.51], [1.85, 4.01, 34.82], [6.8, 3.16, 34.39], [5.42, 6.44, 34.04], [2.66, 0.13, 34.0], [4.07, 6.38, 31.66], [5.99, 3.33, 31.78], [4.14, 1.01, 33.19], [7.46, 4.02, 32.75], [2.35, 10.01, 52.72], [0.76, 6.93, 52.74], [0.74, 9.04, 52.44], [1.44, 11.54, 53.29], [2.28, 7.0, 51.64], [6.99, 13.01, 51.57], [5.67, 9.65, 50.83], [2.74, 10.5, 50.92], [3.78, 8.14, 49.77], [4.74, 12.16, 50.16], [4.34, 10.15, 49.68], [2.35, 6.93, 49.5], [6.1, 0.2, 49.61], [0.28, 10.16, 49.41], [7.42, 12.12, 48.99], [0.86, 8.09, 49.36], [1.71, 10.44, 48.18], [6.48, 9.68, 48.2], [5.44, 13.04, 47.59], [2.61, 7.3, 47.44], [3.59, 11.43, 46.6], [4.59, 8.89, 46.6], [4.09, 6.87, 46.32], [2.2, 10.24, 46.15], [5.99, 10.08, 46.15], [0.29, 6.87, 46.01], [7.43, 8.89, 45.78], [0.75, 11.43, 45.78], [1.72, 7.21, 44.82], [6.46, 13.1, 44.82], [5.52, 9.69, 44.12], [2.67, 10.64, 44.12], [3.59, 8.14, 43.23], [4.59, 12.18, 43.23], [4.09, 10.16, 42.95], [2.2, 6.95, 42.78], [5.99, 0.21, 42.78], [0.29, 10.16, 42.64], [7.43, 12.18, 42.41], [0.75, 8.14, 42.41], [1.72, 10.5, 41.45], [6.46, 9.81, 41.45], [5.52, 12.98, 40.75], [2.67, 7.35, 40.75], [3.59, 11.43, 39.86], [4.59, 8.89, 39.86], [4.09, 6.87, 39.58], [2.2, 10.24, 39.41], [5.99, 10.08, 39.41], [0.29, 6.87, 39.28], [7.43, 8.89, 39.04], [0.75, 11.43, 39.04], [1.69, 7.32, 38.08], [6.45, 13.01, 38.12], [5.45, 9.7, 37.35], [2.64, 10.52, 37.37], [3.55, 8.13, 36.12], [4.53, 12.18, 36.53], [4.05, 10.19, 36.15], [2.13, 6.84, 35.99], [6.01, 0.17, 36.05], [0.45, 10.05, 35.9], [7.38, 12.07, 35.72], [0.73, 8.04, 35.53], [1.83, 10.53, 34.75], [6.79, 9.83, 34.38], [5.49, 13.07, 34.07], [2.59, 6.67, 34.02], [4.09, 13.08, 31.7], [5.97, 10.06, 31.79], [4.06, 7.49, 33.14], [7.45, 10.68, 32.75]], "relaxed_positions_A": [[7.56, 4.41, 7.2], [1.9, 1.06, 7.19], [3.83, 4.41, 7.2], [1.9, 5.04, 8.13], [3.41, 2.42, 8.13], [5.7, 5.49, 8.07], [0.38, 2.42, 8.13], [1.9, 5.5, 10.39], [3.81, 2.19, 10.39], [5.7, 5.48, 10.41], [7.58, 2.18, 10.39], [0.02, 13.15, 11.17], [5.69, 3.31, 11.17], [3.78, 13.15, 11.17], [1.9, 3.29, 11.18], [0.0, 0.0, 13.5], [5.7, 3.29, 13.5], [3.8, 0.0, 13.5], [1.9, 3.29, 13.5], [1.9, 1.1, 14.27], [0.0, 4.38, 14.27], [5.7, 1.1, 14.27], [3.8, 4.38, 14.27], [1.9, 1.1, 16.6], [0.0, 4.38, 16.6], [5.7, 1.1, 16.6], [3.8, 4.38, 16.6], [3.8, 2.19, 17.38], [1.9, 5.48, 17.38], [0.0, 2.19, 17.38], [5.7, 5.48, 17.38], [3.8, 2.19, 19.7], [1.9, 5.48, 19.7], [0.0, 2.19, 19.7], [5.7, 5.48, 19.7], [5.7, 3.29, 20.48], [0.0, 0.0, 20.48], [1.9, 3.29, 20.48], [3.8, 0.0, 20.48], [5.7, 3.29, 22.8], [0.0, 0.0, 22.8], [1.9, 3.29, 22.8], [3.8, 0.0, 22.8], [0.0, 4.38, 23.58], [1.9, 1.1, 23.58], [3.8, 4.38, 23.58], [5.7, 1.1, 23.58], [0.03, 4.41, 25.89], [1.93, 1.07, 25.92], [3.81, 4.37, 25.91], [5.68, 1.07, 25.89], [1.93, 5.46, 26.74], [3.81, 2.19, 26.73], [5.7, 5.45, 26.68], [7.59, 2.2, 26.56], [1.95, 5.43, 29.12], [3.84, 2.23, 29.06], [5.72, 5.45, 29.01], [7.58, 2.24, 28.85], [7.63, 0.05, 29.32], [5.75, 3.28, 29.92], [0.04, 6.62, 29.32], [1.88, 3.18, 29.88], [1.52, 2.27, 31.94], [3.77, 10.99, 7.2], [5.7, 7.64, 7.19], [0.04, 10.99, 7.2], [5.7, 11.62, 8.13], [7.21, 9.0, 8.13], [1.9, 12.07, 8.07], [4.18, 9.0, 8.13], [5.7, 12.08, 10.39], [0.01, 8.76, 10.39], [1.9, 12.06, 10.41], [3.78, 8.76, 10.39], [3.82, 6.57, 11.17], [1.9, 9.89, 11.17], [7.58, 6.57, 11.17], [5.69, 9.87, 11.18], [3.8, 6.58, 13.5], [1.9, 9.87, 13.5], [7.6, 6.58, 13.5], [5.7, 9.87, 13.5], [5.7, 7.67, 14.27], [3.8, 10.96, 14.27], [1.9, 7.67, 14.27], [0.0, 10.96, 14.27], [5.7, 7.67, 16.6], [3.8, 10.96, 16.6], [1.9, 7.67, 16.6], [0.0, 10.96, 16.6], [0.0, 8.77, 17.38], [5.7, 12.06, 17.38], [3.8, 8.77, 17.38], [1.9, 12.06, 17.38], [0.0, 8.77, 19.7], [5.7, 12.06, 19.7], [3.8, 8.77, 19.7], [1.9, 12.06, 19.7], [1.9, 9.87, 20.48], [3.8, 6.58, 20.48], [5.7, 9.87, 20.48], [0.0, 6.58, 20.48], [1.9, 9.87, 22.8], [3.8, 6.58, 22.8], [5.7, 9.87, 22.8], [0.0, 6.58, 22.8], [3.8, 10.96, 23.58], [5.7, 7.67, 23.58], [0.0, 10.96, 23.58], [1.9, 7.67, 23.58], [3.81, 10.94, 25.91], [5.68, 7.65, 25.89], [0.03, 10.99, 25.89], [1.93, 7.65, 25.92], [5.7, 12.03, 26.68], [7.59, 8.77, 26.56], [1.93, 12.03, 26.74], [3.81, 8.76, 26.73], [5.72, 12.03, 29.01], [7.58, 8.81, 28.86], [1.95, 12.0, 29.12], [3.84, 8.81, 29.06], [3.85, 6.63, 29.82], [1.88, 9.75, 29.88], [3.85, 0.05, 29.82], [5.75, 9.85, 29.92], [1.52, 8.85, 31.94], [2.43, 3.12, 52.69], [0.84, 0.05, 52.71], [0.83, 2.17, 52.46], [1.56, 4.67, 53.24], [2.35, 0.16, 51.6], [7.07, 6.18, 51.56], [5.7, 2.82, 50.83], [2.8, 3.61, 50.89], [3.84, 1.28, 49.73], [4.79, 5.31, 50.13], [4.4, 3.29, 49.66], [2.42, 0.08, 49.48], [6.15, 6.49, 49.58], [0.33, 3.29, 49.39], [7.45, 5.25, 48.98], [0.93, 1.23, 49.35], [1.76, 3.6, 48.18], [6.57, 2.77, 48.17], [5.49, 6.23, 47.57], [2.67, 0.45, 47.42], [3.65, 4.6, 46.59], [4.62, 2.05, 46.54], [4.15, 0.03, 46.3], [2.24, 3.41, 46.18], [6.05, 3.22, 46.12], [0.34, 0.04, 45.99], [7.46, 2.06, 45.67], [0.82, 4.61, 45.76], [1.75, 0.43, 44.79], [6.51, 6.21, 44.82], [5.57, 2.95, 44.11], [2.72, 3.75, 44.1], [3.67, 1.32, 43.19], [4.62, 5.36, 43.2], [4.14, 3.35, 42.92], [2.25, 0.14, 42.77], [6.04, 6.53, 42.76], [0.36, 3.34, 42.6], [7.48, 5.36, 42.37], [0.87, 1.34, 42.31], [1.78, 3.78, 41.42], [6.56, 2.97, 41.39], [5.56, 6.16, 40.75], [2.76, 0.39, 40.73], [3.68, 4.56, 39.71], [4.65, 2.02, 39.86], [4.17, 0.02, 39.53], [2.24, 3.38, 39.42], [6.03, 3.2, 39.34], [0.4, 0.02, 39.23], [7.46, 2.03, 38.94], [0.86, 4.57, 38.94], [1.81, 0.46, 38.05], [6.55, 6.16, 38.08], [5.46, 2.77, 37.32], [2.66, 3.52, 37.3], [3.6, 1.23, 36.04], [4.58, 5.27, 36.53], [4.1, 3.3, 36.11], [2.18, -0.04, 35.93], [6.02, 6.44, 36.03], [0.46, 3.18, 35.9], [7.37, 5.2, 35.61], [0.78, 1.18, 35.55], [1.77, 3.68, 34.72], [6.81, 2.88, 34.36], [5.44, 6.2, 34.04], [2.62, -0.17, 33.95], [4.14, 6.35, 31.66], [6.04, 3.2, 31.8], [4.12, 0.74, 33.23], [7.51, 3.8, 32.8], [2.43, 9.7, 52.69], [0.84, 6.63, 52.71], [0.83, 8.74, 52.46], [1.56, 11.24, 53.23], [2.35, 6.73, 51.6], [7.07, 12.76, 51.56], [5.7, 9.4, 50.83], [2.8, 10.19, 50.89], [3.84, 7.86, 49.73], [4.79, 11.89, 50.13], [4.4, 9.86, 49.66], [2.42, 6.66, 49.48], [6.15, -0.09, 49.58], [0.33, 9.87, 49.39], [7.45, 11.83, 48.98], [0.93, 7.81, 49.36], [1.76, 10.18, 48.18], [6.57, 9.35, 48.17], [5.49, 12.81, 47.57], [2.67, 7.03, 47.43], [3.65, 11.18, 46.59], [4.62, 8.63, 46.54], [4.15, 6.61, 46.3], [2.24, 9.99, 46.18], [6.05, 9.8, 46.12], [0.34, 6.61, 45.99], [7.46, 8.64, 45.67], [0.82, 11.18, 45.76], [1.75, 7.01, 44.79], [6.51, 12.78, 44.82], [5.57, 9.53, 44.11], [2.72, 10.33, 44.1], [3.67, 7.9, 43.19], [4.62, 11.93, 43.2], [4.14, 9.92, 42.92], [2.25, 6.72, 42.77], [6.04, -0.05, 42.76], [0.36, 9.92, 42.61], [7.48, 11.94, 42.37], [0.86, 7.92, 42.31], [1.79, 10.36, 41.42], [6.56, 9.55, 41.39], [5.56, 12.74, 40.75], [2.76, 6.97, 40.73], [3.68, 11.14, 39.71], [4.65, 8.6, 39.86], [4.17, 6.6, 39.53], [2.24, 9.96, 39.43], [6.03, 9.78, 39.34], [0.4, 6.6, 39.23], [7.46, 8.61, 38.95], [0.86, 11.15, 38.94], [1.81, 7.03, 38.05], [6.55, 12.74, 38.08], [5.46, 9.35, 37.32], [2.66, 10.1, 37.31], [3.6, 7.81, 36.04], [4.58, 11.85, 36.53], [4.1, 9.88, 36.11], [2.18, 6.53, 35.93], [6.02, -0.14, 36.02], [0.46, 9.76, 35.9], [7.37, 11.78, 35.61], [0.78, 7.76, 35.55], [1.77, 10.26, 34.72], [6.82, 9.45, 34.36], [5.44, 12.78, 34.04], [2.62, 6.41, 33.95], [4.14, 12.93, 31.66], [6.04, 9.77, 31.79], [4.12, 7.32, 33.23], [7.51, 10.38, 32.8]], "largest_force_eV_per_A": 0.037}, "notes_on_the_results": {"warnings": ["ZnS's bare levels, and so the dipole, are those of its partly filled plane, and may be far from a real surface's. So may the line-up, where the crystals hardly bond.", "TeO₂'s bare levels, and so the dipole, are those of its partly filled plane, and may be far from a real surface's. So may the line-up, where the crystals hardly bond.", "The joined cell has rearranged, moving an atom of S in ZnS by 3.6 Å and an atom of O in TeO₂ by 2.3 Å, and another search could end elsewhere.", "The crystals have begun to react or mix, and the values include that. These atoms have lost at least half of their shortest bonds to their own crystal, and are bonded to the other: 2 O of TeO₂ (from Te to Zn).", "Alone, the slab of ZnS has rearranged, moving an atom of S by 3.9 Å, much as in the joined cell. Its bare levels are that slab's, and the work is measured against it.", "The film is thin, and has vacuum above it, so one under an electrode could keep more polarisation. Where the cell is wide enough, it may have lost its field by splitting into columns that are polarised in opposite directions, in a pattern that depends on the cell and can differ between the joined cell and the film alone. The comparison with measurements had nearly rigid films, and doesn't test a freed one.", "The pairs of endings were ranked with nearly rigid films, and another could come first if its film were freed too. The standard errors don't allow for that, or for a tie."]}, "run_times": ["structure search with the learned potential PET-MAD and D3 (272 atoms): 2,048 s on 16 vCPUs (AMD EPYC).", "r²SCAN+rVV10 potentials and edges of a bulk crystal in our DFT code, 2 runs (2 to 12 atoms): 4 to 5 s each on 16 vCPUs (AMD EPYC).", "HSE06 band edges of a bulk crystal in our DFT code, 2 runs (2 to 12 atoms): 9 to 10 s each on 16 vCPUs (AMD EPYC, Intel Xeon).", "r²SCAN+rVV10 relaxation of a slab in our DFT code, 7 runs (128 to 272 atoms): 83 to 1,513 s each on 16 vCPUs (AMD EPYC).", "r²SCAN+rVV10 single point of a slab in our DFT code, 3 runs (272 atoms): 239 to 356 s each on 60 vCPUs (AMD EPYC, Intel Xeon).", "r²SCAN+rVV10 single point of a slab in our DFT code, 4 runs (128 to 144 atoms): 106 to 123 s each on 16 vCPUs (AMD EPYC).", "r²SCAN+rVV10 single point of a slab in our DFT code, 2 runs (272 atoms): 220 to 821 s each on 32 vCPUs (AMD EPYC, Intel Xeon).", "r²SCAN+rVV10 single point of a slab in our DFT code, 3 runs (128 to 144 atoms): 123 to 153 s each on 16 vCPUs (Intel Xeon).", "potentials and band edges of a bulk crystal in our DFT code, in r²SCAN+rVV10, 2 runs (2 to 12 atoms): 4 to 5 s each on 16 vCPUs (AMD EPYC).", "r²SCAN+rVV10 relaxation of a slab in our DFT code, by its own optimiser, 2 runs (144 to 272 atoms): 267 to 359 s each on 32 vCPUs (AMD EPYC).", "HSE06 band edges of ZnS, at listed points and over the zone, in our DFT code (2 atoms): 8 s on 16 vCPUs (AMD EPYC).", "HSE06 band edges of TeO₂, at listed points and over the zone, in our DFT code (12 atoms): 17 s on 16 vCPUs (AMD EPYC)."]}